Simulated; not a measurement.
{"capacitor": "A film of polar (Pca2₁) ZrO₂ (001), 8 cation planes thick, at the polar bulk's lattice, between Mo(110) electrodes, polarised upwards, with one O moved from the film's outermost layer into the electrode at the bottom face", "model": "It's a periodic stack at 0 K, which starts as one domain with abrupt, coherent interfaces, though the search may move their outermost anions. One slab of the electrode joins the film's top to the next image's bottom, which shorts the capacitor. The cell's area is 80.0 Å², each plane has 6 of the film's cations, and the electrodes are strained onto it. Unless a change is named, the film starts stoichiometric, with each face ending in half of a plane of O, one for each outermost cation. Polarisation is counted from the cubic fluorite's, with every O kept between its two planes of cations.", "method": "Plane-wave PAW DFT in VASP 6.6.1 at 520 eV, with 2 irreducible k-points, Gaussian smearing of 0.15 eV and no spin. For each face the learned potential PET-MAD proposed structures, from a basin-hopping search of the registry and the outermost atoms' places, at one orientation of the electrode. Where it found several low ones, they were ranked by three DFT steps each, in a film of 6 cation planes whose middle was held as in the bulk. The whole stack's atoms and its third cell vector were then relaxed in r²SCAN+rVV10, with PET-MAD proposing the steps. Every other method is a single point on that structure. In that relaxed stack PET-MAD tried 18 anions to take and 24 places for the atom. After three DFT steps its best starts had 0.04 eV and 0.00 eV over the one that was relaxed in r²SCAN+rVV10, as a neutral cell. The defect repeats every 80 Å² (1.3×10¹⁴ cm⁻²), with its nearest image 5.3 Å away. A defect can trade electrons with the electrodes, and a charged one is then a sheet of charge, which can cost more than a dilute one would. No atom enters or leaves the cell. Where atoms took each other's sites, the defect is given where it ended. The emptied site is carried with the cation planes beside it. The bands' shifts are those of the electrostatic potential at the cations. A barrier is the distance from the Fermi level to the film's band edge, extrapolated to its outermost cations along the straight line of the electrostatic potential at its middle's atoms, whose slope is the field. In a polar (001) fluorite that line is fitted with a tail from each face, which falls to 31% a plane, so its field is the one that the middle would have without the faces' distortions. r²SCAN+rVV10's edges are those of a crystal that repeats the film's middle, on a Γ-centred mesh and without spin–orbit coupling. A layer's offset is null where it lacks a fifth or more of the bulk's anions. The outermost layer has the O on both sides of the outermost cations.", "known_errors": "Against measurements of which electrode takes more oxygen from Hf₀.₅Zr₀.₅O₂, three of four pairs are in the right order, which just misses our mark. TiN rightly comes before RuO₂, Mo and Pt, but W wrongly comes after Pt, by 0.3 eV (9%). Faces of nearly the same energy can have very different barriers, and the search can miss a lower one. Between HfO₂, Hf₀.₅Zr₀.₅O₂ and ZrO₂ on one electrode, beyond the usual shift between those films, 30% of the barriers differed by over 0.25 eV (14% of their mean), and the worst by 2.5 eV, which can reverse the change on switching. So such a difference may come from the face that was found, and not from the film or electrode.", "numerical_checks": "The relaxation took 5 DFT points, and left a largest force of 0.028 eV/Å. A single point with spin ended with no moment over 0.05 µB.", "the_film's_bulk": {"lattice": "stress-free", "atoms_in_its_cell": 12, "that_cell's_r²SCAN+rVV10_edges_A": [5.269, 5.059, 5.081], "angles_deg": [90.0, 90.0, 90.0], "gaps_eV": {"r²SCAN+rVV10": 4.39, "PBEsol": 3.83, "LDA": 3.79, "RPBE": 3.93, "TASK": 5.1, "HSE06": 5.53}, "the_polar_phase's_r²SCAN+rVV10_polarisation_across_the_film_uC_per_cm2": 54.3, "its_PBEsol_optical_permittivity": 5.43}, "the_electrodes": {"crystal": "bcc Mo", "face": "Mo(110)", "r²SCAN+rVV10_bulk_a_b_c_A": [3.14, 3.14, 3.14], "principal_strains_to_fit_the_film_percent": [3.0, 1.2], "atomic_planes": 5, "atoms_in_its_first_plane": {"Mo": 11}}, "energy_to_make_it_eV": {"r²SCAN+rVV10": 2.94, "PBEsol": 2.88, "LDA": 2.82, "RPBE": 2.92, "the_methods_agree_in_sign": "yes", "PBEsol_on_a_finer_k-mesh": 2.76}, "without_the_defect": {"outcome": "It stays polar, with 98% of the bulk's polarisation across its middle.", "r²SCAN+rVV10_barriers_at_the_bottom_and_top_eV": {"for_electrons": [1.42, 1.39], "for_holes": [2.99, 3.02]}, "r²SCAN+rVV10_upward_field_MV_per_cm": -0.2}, "r²SCAN+rVV10_surroundings": {"the_emptied_site": {"height_above_the_bottom_cation_plane_A": -1.49, "its_nearest_atoms_before_A": "Mo 2.11; Mo 2.16; Zr 2.17; Mo 2.20; O 2.79; O 2.82; O 2.91", "and_after_A": "Mo 1.94; Mo 2.11; Zr 2.23; Mo 2.38; O 2.75; O 2.76; O 2.90"}, "the_moved_or_added_atom": {"height_above_the_bottom_cation_plane_A": -3.49, "its_nearest_atoms_A": "Mo 2.02; Mo 2.07; Mo 2.07; Mo 2.18; Mo 2.41; O 2.54; Mo 2.62; O 2.78", "Bader_charge_e": -1.14, "depth_past_the_electrode's_first_plane_of_metal_A": 0.71}, "electrons_that_the_electrode's_own_atoms_gain_at_the_bottom_and_top_by_Bader": [-0.11, -0.05], "cation_planes_from_the_bottom": {"height_A": [0.0, 2.51, 5.06, 7.6, 10.14, 12.67, 15.2, 17.69], "cations'_offset_above_their_layer's_anions_A": [null, 0.27, 0.28, 0.29, 0.29, 0.29, 0.29, null], "that_offset_in_the_bulk_A": [0.29, 0.29, 0.29, 0.29, 0.29, 0.29, 0.29, 0.29], "states_at_the_Fermi_level_per_eV_and_cation": [0.11, 0.0071, 0.00039, 4e-05, 5.3e-05, 0.00071, 0.0081, 0.16], "cations'_mean_Bader_charge_e": [2.42, 2.68, 2.68, 2.68, 2.68, 2.68, 2.67, 2.25], "that_offset_without_the_defect_A": [null, 0.27, 0.28, 0.29, 0.29, 0.29, 0.29, null], "the_defect's_shift_of_the_bands_against_the_Fermi_level_eV": [0.07, 0.02, 0.02, 0.02, 0.01, 0.0, 0.0, -0.01]}}, "r²SCAN+rVV10_structure": {"formula": "O96Zr48Mo55", "cell_A": [[5.269, 0.0, 0.0], [0.0, 15.177, 0.0], [0.505, -1.998, 31.716]], "only_these_atoms_are_printed": "those within 4.5 Å of the defect", "the_emptied_site_x_y_z_A": [1.34, 4.98, -1.49], "atoms_x_y_z_A": "Mo 4.03 10.56 -7.20; Mo 1.63 9.15 -7.16; Mo 4.47 7.78 -7.09; Mo 0.22 10.00 -5.11; Mo 2.58 11.21 -5.04; Mo 5.02 12.63 -5.03; Mo 1.11 4.25 -4.96; Mo 2.98 8.44 -4.93; Mo 3.50 5.65 -4.89; Mo 0.69 7.08 -4.89; O 5.13 8.85 -3.49; Mo 3.97 10.60 -2.90; Mo 4.97 4.90 -2.82; Mo 2.14 6.15 -2.82; Mo 2.61 3.44 -2.79; Mo 1.12 11.95 -2.76; Mo 0.18 2.10 -2.71; Mo 1.66 9.44 -2.65; Mo 4.40 7.24 -2.42; O 3.36 9.19 -1.37; O 4.23 3.59 -1.34; O 0.69 8.40 -1.12; Zr 5.08 10.04 -0.01; Zr 2.43 7.69 0.00; Zr 2.54 2.55 0.02; Zr 5.03 5.07 0.08; O 0.79 1.58 0.60; O 3.37 6.03 0.79; O 0.81 6.62 0.84; O 1.39 3.99 1.08; O 4.00 3.61 1.24; Zr 2.72 4.98 2.52"}, "run_times": ["r²SCAN+rVV10 relaxation of the film's bulk crystal in VASP (12 atoms): 608 s on 32 vCPUs (AMD EPYC).", "r²SCAN+rVV10, PBEsol, LDA, RPBE, TASK band edges of the film's bulk crystal in VASP (12 atoms): 92 s on 32 vCPUs (AMD EPYC).", "HSE06 band edges of the film's bulk crystal in VASP (12 atoms): 2,387 s on 32 vCPUs (AMD EPYC).", "r²SCAN+rVV10 Berry phases and PBEsol optical permittivity of the film's bulk crystal in VASP (12 atoms): 736 s on 32 vCPUs (AMD EPYC).", "r²SCAN+rVV10 relaxation of an electrode's bulk crystal in VASP (2 atoms): 164 s on 16 vCPUs (AMD EPYC).", "search for an interface's structure with the learned potential PET-MAD, 2 runs (127 atoms): 561 to 710 s each on 32 vCPUs (AMD EPYC).", "first relaxation of a capacitor with the learned potential PET-MAD, 8 runs (163 to 199 atoms): 13 to 83 s each on 8 vCPUs (AMD EPYC, Intel Xeon).", "r²SCAN+rVV10 relaxation of a capacitor in VASP, with steps from PET-MAD, 12 runs (163 to 199 atoms): 1,460 to 6,405 s each on 32 vCPUs (AMD EPYC, Intel Xeon).", "search for a defect's site with the learned potential PET-MAD (199 atoms): 324 s on 32 vCPUs (AMD EPYC).", "r²SCAN+rVV10 single point of a capacitor in VASP, with Bader charges by critic2, 2 runs (199 atoms): 1,140 to 2,022 s each on 32 vCPUs (AMD EPYC, Intel Xeon).", "PBEsol, LDA, RPBE single points of a capacitor in VASP, 2 runs (199 atoms): 1,577 to 1,703 s each on 32 vCPUs (AMD EPYC).", "PBEsol single point of a capacitor in VASP, 2 runs (199 atoms): 882 to 1,177 s each on 32 vCPUs (AMD EPYC).", "r²SCAN+rVV10 single point of a capacitor with spin in VASP, 2 runs (199 atoms): 2,459 to 3,141 s each on 32 vCPUs (AMD EPYC, Intel Xeon).", "TASK single point of a capacitor in VASP (199 atoms): 1,677 s on 32 vCPUs (AMD EPYC).", "r²SCAN+rVV10 band edges and Berry phase of a crystal that repeats the film's middle in VASP (12 atoms): 98 s on 32 vCPUs (AMD EPYC)."]}